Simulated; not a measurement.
{"series": "A free film of rutile (P4₂/mnm) TiO2 with (101) faces, 6 layers of cations thick, in a 2×1 cell, at its crystal's own lattice, with n × (HF taken up) on each face of the cell", "what_changes": "the number n", "about": "These values are gathered from the members' own records, and the series may have further members that aren't given here. A pair of members is compared in the methods that have both. The methods disagree on it if two put it in opposite orders, each by more than any stated margin, and it's otherwise too close to tell if one is within that margin. Signs are counted likewise. A percentage is null where the mean size is within the margin. Agreement between methods doesn't show that they're right.", "quantities": [{"quantity": "the mean surface energy of its two faces, against free HF at 0 K, in J/m²", "methods_and_checks": ["Single points, in VASP unless another code is named, on r²SCAN+rVV10 structures that the learned potential PET-MAD searched, at 0 K with static nuclei. One-shot HSE06 is HSE06's energy and levels on r²SCAN+rVV10's orbitals, without self-consistency. It hasn't been checked against measurements. A search with twice the effort, from another seed, found a lower form, by over 0.02 J/m², in 3 of 34 films with an ending or moved ions that keep their phase. The largest gain was 0.09 J/m², or 8% of their mean surface energy. The records give the forms so found, but a film with no such start may have missed as much."], "members": [{"member": "n = 2", "r²SCAN+rVV10": 0.161, "r²SCAN": 0.004, "PBEsol": -0.033, "LDA": -0.015, "one-shot HSE06": -0.022}, {"member": "n = 5", "note": "Some of its molecules are on no cation, and its levels depend on how those are turned, so they aren't compared.", "r²SCAN+rVV10": -1.136, "r²SCAN": -1.189, "PBEsol": -1.094, "LDA": -1.386, "one-shot HSE06": -1.038}], "agreement": {"margin": 0.02, "all methods": {"on_each_member's_sign": {"agree": 1, "disagree": 1}, "on_each_pair's_order": {"agree": 1, "disagree": 0}}, "r²SCAN against r²SCAN+rVV10": {"on_each_member's_sign": {"agree": 1, "disagree": 0, "too_close_to_tell": 1}, "on_each_pair's_order": {"agree": 1, "disagree": 0}, "mean_difference": -0.105, "mean_absolute_difference_as_percent_of_the_mean_size": 16.2, "mean_absolute_difference_in_changes_between_members_as_percent_of_their_mean_size": 8.0}, "PBEsol against r²SCAN+rVV10": {"on_each_member's_sign": {"agree": 1, "disagree": 1}, "on_each_pair's_order": {"agree": 1, "disagree": 0}, "mean_difference": -0.076, "mean_absolute_difference_as_percent_of_the_mean_size": 18.2, "mean_absolute_difference_in_changes_between_members_as_percent_of_their_mean_size": 18.2}, "LDA against r²SCAN+rVV10": {"on_each_member's_sign": {"agree": 1, "disagree": 0, "too_close_to_tell": 1}, "on_each_pair's_order": {"agree": 1, "disagree": 0}, "mean_difference": -0.213, "mean_absolute_difference_as_percent_of_the_mean_size": 32.8, "mean_absolute_difference_in_changes_between_members_as_percent_of_their_mean_size": 5.7}, "one-shot HSE06 against r²SCAN+rVV10": {"on_each_member's_sign": {"agree": 1, "disagree": 1}, "on_each_pair's_order": {"agree": 1, "disagree": 0}, "mean_difference": -0.0425, "mean_absolute_difference_as_percent_of_the_mean_size": 21.7, "mean_absolute_difference_in_changes_between_members_as_percent_of_their_mean_size": 21.7}}}, {"quantity": "the film's energy over the compound's usual crystal, against free HF at 0 K, in meV per cation", "methods_and_checks": ["Single points, in VASP unless another code is named, on r²SCAN+rVV10 structures that the learned potential PET-MAD searched, at 0 K with static nuclei. One-shot HSE06 is HSE06's energy and levels on r²SCAN+rVV10's orbitals, without self-consistency. It hasn't been checked against measurements. A search with twice the effort, from another seed, found a lower form, by over 0.02 J/m², in 3 of 34 films with an ending or moved ions that keep their phase. The largest gain was 0.09 J/m², or 8% of their mean surface energy. The records give the forms so found, but a film with no such start may have missed as much."], "members": [{"member": "n = 2", "r²SCAN+rVV10": 41.8, "r²SCAN": 1.1, "PBEsol": -8.6, "LDA": -4.0, "one-shot HSE06": -5.7}, {"member": "n = 5", "note": "Some of its molecules are on no cation, and its levels depend on how those are turned, so they aren't compared.", "r²SCAN+rVV10": -295.3, "r²SCAN": -309.0, "PBEsol": -284.3, "LDA": -360.2, "one-shot HSE06": -269.8}], "agreement": {"margin": 3.0, "all methods": {"on_each_member's_sign": {"agree": 1, "disagree": 1}, "on_each_pair's_order": {"agree": 1, "disagree": 0}}, "r²SCAN against r²SCAN+rVV10": {"on_each_member's_sign": {"agree": 1, "disagree": 0, "too_close_to_tell": 1}, "on_each_pair's_order": {"agree": 1, "disagree": 0}, "mean_difference": -27.2, "mean_absolute_difference_as_percent_of_the_mean_size": 16.1, "mean_absolute_difference_in_changes_between_members_as_percent_of_their_mean_size": 8.0}, "PBEsol against r²SCAN+rVV10": {"on_each_member's_sign": {"agree": 1, "disagree": 1}, "on_each_pair's_order": {"agree": 1, "disagree": 0}, "mean_difference": -19.7, "mean_absolute_difference_as_percent_of_the_mean_size": 18.2, "mean_absolute_difference_in_changes_between_members_as_percent_of_their_mean_size": 18.2}, "LDA against r²SCAN+rVV10": {"on_each_member's_sign": {"agree": 1, "disagree": 1}, "on_each_pair's_order": {"agree": 1, "disagree": 0}, "mean_difference": -55.3, "mean_absolute_difference_as_percent_of_the_mean_size": 32.8, "mean_absolute_difference_in_changes_between_members_as_percent_of_their_mean_size": 5.7}, "one-shot HSE06 against r²SCAN+rVV10": {"on_each_member's_sign": {"agree": 1, "disagree": 1}, "on_each_pair's_order": {"agree": 1, "disagree": 0}, "mean_difference": -11.0, "mean_absolute_difference_as_percent_of_the_mean_size": 21.7, "mean_absolute_difference_in_changes_between_members_as_percent_of_their_mean_size": 21.7}}}, {"quantity": "the energy of the change from the bare film, against free HF at 0 K, in eV for each (HF taken up)", "methods_and_checks": ["Single points, in VASP unless another code is named, on r²SCAN+rVV10 structures that the learned potential PET-MAD searched, at 0 K with static nuclei. One-shot HSE06 is HSE06's energy and levels on r²SCAN+rVV10's orbitals, without self-consistency. It hasn't been checked against measurements. A search with twice the effort, from another seed, found a lower form, by over 0.02 J/m², in 3 of 34 films with an ending or moved ions that keep their phase. The largest gain was 0.09 J/m², or 8% of their mean surface energy. The records give the forms so found, but a film with no such start may have missed as much."], "members": [{"member": "n = 2", "r²SCAN+rVV10": -2.03, "r²SCAN": -1.925, "PBEsol": -1.812, "LDA": -2.151, "one-shot HSE06": -1.756}, {"member": "n = 5", "note": "Some of its molecules are on no cation, and its levels depend on how those are turned, so they aren't compared.", "r²SCAN+rVV10": -1.621, "r²SCAN": -1.515, "PBEsol": -1.386, "LDA": -1.715, "one-shot HSE06": -1.336}], "agreement": {"margin": 0.03, "all methods": {"on_each_member's_sign": {"agree": 2, "disagree": 0}, "on_each_pair's_order": {"agree": 1, "disagree": 0}}, "r²SCAN against r²SCAN+rVV10": {"on_each_member's_sign": {"agree": 2, "disagree": 0}, "on_each_pair's_order": {"agree": 1, "disagree": 0}, "mean_difference": 0.105, "mean_absolute_difference_as_percent_of_the_mean_size": 5.8, "mean_absolute_difference_in_changes_between_members_as_percent_of_their_mean_size": 0.2}, "PBEsol against r²SCAN+rVV10": {"on_each_member's_sign": {"agree": 2, "disagree": 0}, "on_each_pair's_order": {"agree": 1, "disagree": 0}, "mean_difference": 0.226, "mean_absolute_difference_as_percent_of_the_mean_size": 12.4, "mean_absolute_difference_in_changes_between_members_as_percent_of_their_mean_size": 4.2}, "LDA against r²SCAN+rVV10": {"on_each_member's_sign": {"agree": 2, "disagree": 0}, "on_each_pair's_order": {"agree": 1, "disagree": 0}, "mean_difference": -0.108, "mean_absolute_difference_as_percent_of_the_mean_size": 5.9, "mean_absolute_difference_in_changes_between_members_as_percent_of_their_mean_size": 6.6}, "one-shot HSE06 against r²SCAN+rVV10": {"on_each_member's_sign": {"agree": 2, "disagree": 0}, "on_each_pair's_order": {"agree": 1, "disagree": 0}, "mean_difference": 0.279, "mean_absolute_difference_as_percent_of_the_mean_size": 15.3, "mean_absolute_difference_in_changes_between_members_as_percent_of_their_mean_size": 2.7}}}, {"quantity": "the mean surface stress, in N/m", "methods_and_checks": ["Single points, in VASP unless another code is named, on r²SCAN+rVV10 structures that the learned potential PET-MAD searched, at 0 K with static nuclei. One-shot HSE06 is HSE06's energy and levels on r²SCAN+rVV10's orbitals, without self-consistency. It hasn't been checked against measurements. A search with twice the effort, from another seed, found a lower form, by over 0.02 J/m², in 3 of 34 films with an ending or moved ions that keep their phase. The largest gain was 0.09 J/m², or 8% of their mean surface energy. The records give the forms so found, but a film with no such start may have missed as much."], "members": [{"member": "n = 2", "r²SCAN+rVV10": -0.17}, {"member": "n = 5", "note": "Some of its molecules are on no cation, and its levels depend on how those are turned, so they aren't compared.", "r²SCAN+rVV10": -1.06}]}]}